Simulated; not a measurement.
{"property": "nucleation of a metal on a surface: a small cluster, flat against heaped", "metal": "In", "atoms": 2, "substrate": "bare θ-TaN(0001), ending in Ta", "series": ["In clusters on bare θ-TaN(0001), ending in Ta, by the number of atoms", "Clusters of 2 atoms on bare θ-TaN(0001), ending in Ta, by the metal", "Clusters of 2 In atoms, by the substrate"], "slab": "The slab was cut from the bulk crystal, with 7 atomic layers, and Ta outermost on both sides. The lowest 3 are held at the bulk's places. Its cell has 84 atoms. θ-TaN has the structure of WC, and isn't the usual hexagonal phase, ε. Barrier films are mostly cubic or amorphous.", "method": "Plane-wave PAW DFT, with a dipole correction, a 3×3 k-mesh and 0.15 eV of Gaussian smearing, from which the energies are extrapolated to none. PBEsol (cutoff 510 eV) chose the structures. r²SCAN+rVV10 (510 eV) and RPBE (510 eV) relaxed those again wherever they give a value, with no wider search. All are on r²SCAN+rVV10's lattice. In the DFT code each final energy had a search for lower electronic states with collinear spins, which doesn't try every magnetic order. There is no spin–orbit, zero-point or thermal term, and no vibrations were calculated. The free atom is in each method's lowest state, which needn't be the real atom's.", "search": "The learned potentials PET-MAD-S v1.6.0 and PET-OMat-S v1.0.0 (with D3) and a third one relaxed 350 random, grown and altered starts, and any that split or came within 4.3 Å of its periodic image was dropped. PBEsol at 450 eV on a 2×2 k-mesh shifted off Γ began to relax 13 of their low structures, and went on with 9, of which 3 had the full settings. A potential also chose some of the relaxations' steps, but every structure here ends on DFT's own forces (at most 0.06 eV/Å, or 0.08 in the other relaxed methods).", "definitions": "A cluster is heaped if an atom sits on top of others, or stands over 1.2 Å above one and clearly further from the slab, so an upright one counts. Any other is called flat, and can be tilted, puckered or even three-dimensional. Either may be a saddle. One under which a bond of the slab has parted counts apart, as reacted. Reactions, alloying and defects weren't searched for. But for their difference, the energies are of the lower of flat and heaped, and a positive binding is a gain.", "known_errors": "This method missed our own marks against measurements. In r²SCAN+rVV10, dimers' binding on metals had a median error of 47% (0.09 eV; always guessing the measured median gives 34%), too strong in 6 of 14, with the right sign in 10 of 11 changes over 0.1 eV. Lone atoms' binding, nearly all on metals, had a median error of 26% (0.53 eV; always guessing the measured median gives 15%), too strong in 21 of 26, with the right sign in 48 of 62 changes over 0.1 eV. Whether the flat cluster of six is the lower gave the observed wetting in 50 of 59 pairs, and wrongly said 'wets' in 9 and 'does not wet' in 0, while guessing that metals alone are wetted gets 50. No nitride, silica or passivated face was among these. A search of twice the effort from another seed, on 25 random pairs of this sort, ended over 0.1 eV lower for 8 of 129 structures and as much higher for 1 (by at most 1.2 eV, or 11% of that one's binding against free atoms). It found 6 forms that the first hadn't, and missed 3. With a denser mesh (and a metal one layer thicker) or a wider sheet, the binding per atom of 12 clusters of four against free atoms moved by at most 0.09 eV (2%). Heaped less flat moved by at most 0.11 eV (10% of its mean size), but for one case whose new search missed the lowest heap, by 2.0 eV.", "doubts": ["Some of these results are doubtful; see the notes after them."], "energies_eV": {"binding per atom, against lone adatoms": {"PBEsol": 0.17, "r²SCAN+rVV10": 0.06, "RPBE": 0.08}, "binding of the last atom, against a lone adatom": {"PBEsol": 0.33, "r²SCAN+rVV10": 0.13, "RPBE": 0.17}, "binding per atom, against free atoms": {"PBEsol": 3.5, "r²SCAN+rVV10": 3.54, "RPBE": 2.73}}, "agreement_on_the_sign": {"binding per atom, against lone adatoms": "all 3 methods agree"}, "forms_not_found": {"heaped": "Of the heaped structures that PBEsol followed, 5 became flat."}, "structures_in_PBEsol": {"surface_cell_ang": [[10.15, 0.0], [-5.07, 8.79]], "flat": {"shape": "a line", "raised_atoms": 0, "distances_between_neighbours_ang": [2.99], "each_atom's_nearest_in_the_slab_ang": ["Ta 2.89, Ta 2.94, Ta 3.04", "Ta 2.89, Ta 2.94, Ta 3.05"], "heights_over_the_clean_slab's_highest_atom_but_H_ang": [2.41, 2.41], "largest_move_of_a_slab_atom_but_H_ang": 0.03, "bader_charge_e": -0.11, "atoms'_Hirshfeld_moments_muB": [0.0, 0.0], "moment_of_the_cell_muB": 0.0, "work_function_eV": 4.7, "binding_within_the_cluster_lifted_off_and_frozen_eV": 1.51, "binding_of_that_frozen_cluster_to_the_slab_eV": 5.49, "distance_to_its_periodic_image_ang": 7.7, "atoms_from_its_middle_ang": ["In -1.29 0.75 0.00", "In 1.29 -0.75 0.00"], "nearest_slab_atoms_ang": ["Ta 2.89 -0.88 -2.41", "Ta -2.21 2.06 -2.41", "Ta 0.34 0.60 -2.44", "Ta -2.18 -0.90 -2.40", "Ta 0.31 -2.34 -2.40"]}}, "lone_adatom": {"binding_against_the_free_atom_eV": {"PBEsol": 3.33, "r²SCAN+rVV10": 3.48, "RPBE": 2.65}, "in_PBEsol": {"each_atom's_nearest_in_the_slab_ang": ["Ta 2.93, Ta 2.93, Ta 2.93"], "heights_over_the_clean_slab's_highest_atom_but_H_ang": [2.36], "largest_move_of_a_slab_atom_but_H_ang": 0.03, "bader_charge_e": 0.03, "atoms'_Hirshfeld_moments_muB": [0.0], "moment_of_the_cell_muB": 0.0, "work_function_eV": 4.7}}, "free_atom's_unpaired_electrons": {"PBEsol": 1.0, "r²SCAN+rVV10": 1.0, "RPBE": 1.0}, "clean_slab_in_PBEsol": {"work_function_eV": 5.13}, "notes_on_the_results": {"doubts": ["The program questioned the state or energy of the lone adatom in r²SCAN+rVV10 (unconfirmed_state) and the clean slab in r²SCAN+rVV10 (lower_energy_magnetic_state, unconfirmed_state).", "The clean slab is magnetic in r²SCAN+rVV10, which may be an artefact, and the energies there include whatever of that magnetism the metal quenches."]}, "run_times": ["relaxations with a learned potential, and not DFT, 5 runs (85 to 86 atoms): 1 to 7 s each on one shared H100.", "search for a cluster's structures on the learned potential PET-MAD-S v1.6.0, 2 runs (85 to 86 atoms): 197 to 420 s each on 8 vCPUs (AMD EPYC).", "search for a cluster's structures on the learned potential PET-OMat-S v1.0.0, 2 runs (85 to 86 atoms): 145 to 327 s each on 8 vCPUs (AMD EPYC).", "PBEsol points of a first look at a cluster, in the DFT code, 6 runs (85 to 86 atoms): 84 to 275 s each on 8 vCPUs (AMD EPYC, Intel Xeon).", "PBEsol points of a first look at a cluster (first steps chosen on PET-MAD-S v1.6.0, corrected to them), in the DFT code, 4 runs (85 to 86 atoms): 93 to 312 s each on 8 vCPUs (AMD EPYC, AMD EPYC 9755, Intel Xeon).", "PBEsol points of a first look at a cluster (first steps chosen on PET-OMat-S v1.0.0, corrected to them), in the DFT code, 8 runs (85 to 86 atoms): 83 to 289 s each on 8 vCPUs (AMD EPYC, AMD EPYC 9755, Intel Xeon).", "PBEsol points that relax a cluster (first steps chosen on PET-OMat-S v1.0.0, corrected to them), in the DFT code, 6 runs (85 to 86 atoms): 186 to 1,306 s each on 8 vCPUs (AMD EPYC, AMD EPYC 9755, Intel Xeon).", "PBEsol points that relax a cluster, with the search for lower states (first steps chosen on PET-OMat-S v1.0.0, corrected to them), in the DFT code, 4 runs (85 to 86 atoms): 924 to 1,757 s each on 16 vCPUs (AMD EPYC 9755, Intel Xeon).", "PBEsol points that relax a cluster, with the search for lower states, in the DFT code, 3 runs (86 atoms): 912 to 1,239 s each on 16 vCPUs (Intel Xeon).", "r²SCAN+rVV10 points that relax a cluster, with the search for lower states, in the DFT code (86 atoms): 3,989 s on 16 vCPUs (Intel Xeon).", "RPBE points that relax a cluster, with the search for lower states, in the DFT code (86 atoms): 1,279 s on 16 vCPUs (Intel Xeon).", "PBEsol single points of a cluster lifted off its slab, with the search for lower states, in the DFT code (2 atoms): 51 s on 8 vCPUs (AMD EPYC).", "r²SCAN+rVV10 relaxation of a clean slab (84 atoms): 3,767 s on 16 vCPUs (AMD EPYC).", "PBEsol relaxation of a clean slab, 2 runs (84 atoms): 87 to 429 s each on 16 vCPUs (AMD EPYC).", "test of whether clusters break a slab's bonds, on the learned potential PET-MAD-S v1.6.0 (88 atoms): 86 s on 4 vCPUs (Intel Xeon).", "test of whether clusters break a slab's bonds, on the learned potential PET-OMat-S v1.0.0 (88 atoms): 81 s on 4 vCPUs (Intel Xeon).", "drawing of a cluster's random starts, 8 runs (85 to 88 atoms): 2 to 5 s each on 4 vCPUs (AMD EPYC, Intel Xeon).", "PBEsol points that relax a cluster (first steps chosen on PET-MAD-S v1.6.0, corrected to them), in the DFT code (85 atoms): 369 s on 8 vCPUs (AMD EPYC 9755).", "r²SCAN+rVV10 points that relax a cluster, with the search for lower states (first steps chosen on PET-OMat-S v1.0.0, corrected to them), in the DFT code (85 atoms): 5,455 s on 16 vCPUs (AMD EPYC).", "RPBE relaxation of a clean slab, 2 runs (84 atoms): 118 to 482 s each on 16 vCPUs (AMD EPYC).", "RPBE points that relax a cluster, with the search for lower states (first steps chosen on PET-OMat-S v1.0.0, corrected to them), in the DFT code (85 atoms): 752 s on 16 vCPUs (AMD EPYC).", "PBEsol single point of a clean slab, with the search for lower states, in the DFT code (84 atoms): 392 s on 16 vCPUs (AMD EPYC).", "PBEsol states of a free atom in the DFT code (1 atoms): 118 s on 8 vCPUs (AMD EPYC).", "r²SCAN+rVV10 single point of a clean slab, with the search for lower states, in the DFT code (84 atoms): 2,877 s on 16 vCPUs (AMD EPYC).", "r²SCAN+rVV10 states of a free atom in the DFT code (1 atoms): 201 s on 8 vCPUs (AMD EPYC).", "RPBE single point of a clean slab, with the search for lower states, in the DFT code (84 atoms): 492 s on 16 vCPUs (AMD EPYC).", "RPBE states of a free atom in the DFT code (1 atoms): 85 s on 8 vCPUs (Intel Xeon)."]}